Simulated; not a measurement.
{"property": "local vibrational modes of a defect", "host": "zinc-blende InP", "formula": "InP", "defect": "Si on a site of In paired with a vacancy of In", "symbol": "Si_In–v_In", "charge": "-1", "space_group_of_the_host": "F-43m", "series": ["Local modes of Si on a site of In paired with another defect, in zinc-blende InP", "Local modes of Si_In–v_In in zinc-blende InP, by charge", "Local modes of Si_In–v_In(-1) across hosts"], "method": "Every value is calculated by DFT, and not measured, in the plane-wave PAW program VASP 6.6.1, and is in the meta-GGA r²SCAN unless it's under another method's name. The cell has 64 sites, on the lattice of r²SCAN in our DFT code, with a shifted 2×2×2 k-mesh, a cutoff of 500 eV and the PAW files In_d, P_GW and Si. Its charge has a uniform background, and its forces no correction for that. Each run began with a rough one in PBEsol, from neutral atoms, whose mismatch in charge can set off a BRMIX warning there. The form and spin that it starts from were the lowest at this charge in HSE06, in a search of many sites, shapes and spins in our DFT code, on an earlier build, in which this charge is stable for some Fermi levels. That leaves out states whose carrier spreads into the host's bands. Such a search misses a lower form in about 4% of cases. r²SCAN relaxed that start, and moved the light atom (Si#1) by ±0.02 Å along three axes. The other force constants began as the perfect supercell's in r²SCAN, with guessed springs for new bonds. Those that a local mode needs were then calculated, by further moves along it, until at least 95% of it lay along calculated moves. That analysis is by our own code. To compare methods, r²SCAN, the screened hybrid HSE06 and the GGAs PBEsol and RPBE were each set to relax the defect in a cell of 64 sites with one k-point, and to move it there along the highest of those modes, up to three (only the highest of a degenerate set), allowing for a small change in their shape. All keep that one lattice. Each method's own would change its values. There is no dispersion term, spin–orbit coupling, temperature or zero-point expansion of the lattice.", "lab_check": "For modes of heavier atoms, r²SCAN passed a check against 45 measured lines in semiconductors, with none in an oxide. It found no mode for one. Its harmonic values of the rest were 2.0% off on average and 9% at worst, and its changes between defects in one host were 8% off, with the right sign in 269 of the 270 that were over 3%. HSE06 was about 2% off, and PBEsol and RPBE 3 to 4% too low. Over both H and heavier atoms, 45 isotope shifts were 4.6% off. Most of the measured lines were read in abstracts, reviews and tables, and no mode in a gap of the host's bands was among them.", "known_error": "No larger cell was tried in this host. In silicon, a cell of this size with this k-mesh mostly gave wavenumbers up to 3% lower than one of 216 sites, and another structure for H beside Pt or Ag. Harder PAW files at 950 eV changed 115 defects' modes by 0.5% on average and 7% at most. Moving every atom changed three defects' by at most 0.2%. A mode near a band's edge can count as local in one cell and not in another, and one can be missed if it's weakly localised, above all in a gap, or if it lies mostly on a displaced neighbour. Under 1,000 cm⁻¹ HSE06's values, which come from its forces, are now and then rough. ", "definitions": "A local mode here lies outside the perfect crystal's phonon bands (over 1% above their top, or in a gap and 2.5% clear of them), and has at least 30% of its kinetic energy on the light atoms and their neighbours. The defect's other atoms may have modes of their own, which are given apart, and only where they were calculated and lie over 2% above the bands. The point group is that of the atoms within about 3 Å of the defect, to 0.05 Å. Modes that it makes degenerate are given as one, at their mean, since the cell's shape and its k-points can split them, and can lower the point group too. Wavenumbers are harmonic unless they're called anharmonic, and are for each element's commonest isotope. Whether a mode shows in infrared absorption or Raman scattering isn't calculated. A light atom's force constants and own wavenumbers are with every other atom held, along its three principal axes, and aren't lines of a spectrum. Its quartiles are those of the wavenumbers among which its kinetic energy along that axis is shared once all atoms move. Inside the host's bands these are rough, since they rest mostly on the perfect crystal's force constants, and are no sharp lines. A small v is a vacancy.", "notes": ["In r²SCAN an empty level lies only 0.13 eV above a filled one of the same spin, which can soften its modes too much."], "structure_in_r²SCAN": {"shape": "One Si lies on a 4-fold site of In, with 4 P at 2.25 to 2.34 Å. A 4-fold site of In is empty, 4.18 Å from the Si.", "point_group": "C1", "atoms_Å": {"Si#1": "0.000 0.000 0.000", "P#2": "1.097 -1.402 -1.375", "P#3": "1.272 1.369 1.378", "P#4": "-1.401 1.320 -1.325", "P#5": "-1.387 -1.310 1.353", "In#6": "2.745 -0.046 -2.847", "P#7": "-1.565 -4.470 -1.466"}, "largest_force_left_eV/Å": 0.008}, "electrons_in_r²SCAN": {"net_spin_μB": 1, "moments_in_the_atoms'_spheres_μB": {"P#7": 0.36}, "least_gap_within_one_spin_at_the_k_point_eV": 0.13, "energies_of_other_net_spins_above_it_unrelaxed_with_64_sites_and_one_k_point_eV": {"3 μB": 1.76}}, "top_of_the_host's_phonon_bands_in_r²SCAN": "341 cm⁻¹, from the force constants of a perfect cell of 216 sites. Those lack the long-range field of the longest longitudinal optical waves, which may lie higher, or in a gap. Without that field a gap among the optical bands can also close, and a mode in it then isn't listed.", "local_modes": [{"r²SCAN_wavenumber_cm⁻¹": 444, "degeneracy": 1, "lies": "30% above the host's phonon bands", "motion": "It mainly stretches P#2–Si#1.", "shares_of_its_kinetic_energy": {"Si#1": 0.62, "P#2": 0.3, "P#3": 0.05}, "moves_for_a_longest_of_1": {"Si#1": "-0.31 0.67 0.67", "P#2": "0.36 -0.39 -0.39", "P#3": "-0.08 -0.19 -0.18", "P#4": "0.06 -0.09 -0.04", "P#5": "0.06 -0.03 -0.09"}, "changes_of_bonds_with_those_moves": {"Si#1–P#2": 1.64, "Si#1–P#3": -0.88, "Si#1–P#4": -0.25, "Si#1–P#5": -0.27}, "direction_of_Si#1's_move": "17° from a ⟨111⟩ direction", "isotopes_in_r²SCAN": [{"change": "³⁰Si in place of ²⁸Si at Si#1", "wavenumber_cm⁻¹": 434, "shift_cm⁻¹": -9.2}], "by_method_with_64_sites_and_one_k_point_cm⁻¹": {"r²SCAN": 446, "HSE06": 456, "PBEsol": 434, "RPBE": 443}, "methods'_range_as_%_of_their_mean": 5.1}, {"r²SCAN_wavenumber_cm⁻¹": 396, "degeneracy": 1, "lies": "16% above the host's phonon bands", "shares_of_its_kinetic_energy": {"Si#1": 0.56, "P#3": 0.2, "P#4": 0.11, "P#5": 0.08}, "moves_for_a_longest_of_1": {"Si#1": "-0.94 -0.17 -0.28", "P#2": "0.14 -0.07 -0.06", "P#3": "0.34 0.31 0.32", "P#4": "0.33 -0.18 0.20", "P#5": "0.30 0.16 -0.11"}, "changes_of_bonds_with_those_moves": {"Si#1–P#2": 0.33, "Si#1–P#3": 1.35, "Si#1–P#4": -1.04, "Si#1–P#5": -0.82}, "direction_of_Si#1's_move": "19° from a ⟨100⟩ direction", "isotopes_in_r²SCAN": [{"change": "³⁰Si in place of ²⁸Si at Si#1", "wavenumber_cm⁻¹": 389, "shift_cm⁻¹": -7.4}], "by_method_with_64_sites_and_one_k_point_cm⁻¹": {"r²SCAN": 398, "HSE06": 408, "PBEsol": 389, "RPBE": 401}, "methods'_range_as_%_of_their_mean": 4.7}, {"r²SCAN_wavenumber_cm⁻¹": 391, "degeneracy": 1, "lies": "15% above the host's phonon bands", "shares_of_its_kinetic_energy": {"Si#1": 0.57, "P#5": 0.2, "P#4": 0.15, "P#2": 0.02}, "moves_for_a_longest_of_1": {"Si#1": "0.06 0.72 -0.69", "P#2": "0.00 -0.13 0.13", "P#3": "-0.02 -0.12 0.08", "P#4": "0.22 -0.33 0.30", "P#5": "-0.28 -0.34 0.36"}, "changes_of_bonds_with_those_moves": {"Si#1–P#4": -1.25, "Si#1–P#5": 1.41}, "direction_of_Si#1's_move": "4° from a ⟨110⟩ direction", "isotopes_in_r²SCAN": [{"change": "³⁰Si in place of ²⁸Si at Si#1", "wavenumber_cm⁻¹": 384, "shift_cm⁻¹": -7.4}], "by_method_with_64_sites_and_one_k_point_cm⁻¹": {"r²SCAN": 391, "HSE06": 402, "PBEsol": 382, "RPBE": 393}, "methods'_range_as_%_of_their_mean": 5.1}, {"r²SCAN_wavenumber_cm⁻¹": 272, "degeneracy": 1, "lies": "in the gap between the host's phonon bands, from 179 to 295 cm⁻¹", "motion": "It's mostly a motion of other atoms, with under a tenth of its kinetic energy on Si#1.", "shares_of_its_kinetic_energy": {"P#4": 0.38, "P#3": 0.23, "P#5": 0.19}, "moves_for_a_longest_of_1": {"Si#1": "0.11 0.02 0.05", "P#2": "-0.03 -0.10 0.05", "P#3": "0.05 0.64 -0.44", "P#4": "-0.62 -0.78 -0.12", "P#5": "0.50 0.05 0.49"}}, {"r²SCAN_wavenumber_cm⁻¹": 236, "degeneracy": 1, "lies": "in the gap between the host's phonon bands, from 179 to 295 cm⁻¹", "motion": "It's mostly a motion of other atoms, with under a tenth of its kinetic energy on Si#1.", "shares_of_its_kinetic_energy": {"P#2": 0.54, "P#3": 0.07, "Si#1": 0.07, "In#6": 0.07, "P#4": 0.05, "P#5": 0.05}, "moves_for_a_longest_of_1": {"Si#1": "-0.02 0.31 0.20", "P#2": "-0.95 -0.26 -0.19", "P#3": "0.27 0.18 0.16", "P#4": "-0.03 0.27 0.14", "P#5": "-0.06 0.24 0.17", "In#6": "0.13 0.11 -0.07", "P#7": "0.00 -0.02 0.06"}, "changes_of_bonds_with_those_moves": {"Si#1–P#2": 0.15}, "isotopes_in_r²SCAN": [{"change": "³⁰Si in place of ²⁸Si at Si#1", "wavenumber_cm⁻¹": 235, "shift_cm⁻¹": -0.6}]}, {"r²SCAN_wavenumber_cm⁻¹": 209, "degeneracy": 1, "lies": "in the gap between the host's phonon bands, from 179 to 295 cm⁻¹", "shares_of_its_kinetic_energy": {"Si#1": 0.29, "P#5": 0.23, "P#3": 0.1, "P#2": 0.05, "P#4": 0.04, "In#6": 0.03}, "moves_for_a_longest_of_1": {"Si#1": "0.77 0.52 -0.38", "P#2": "0.29 0.08 -0.26", "P#3": "0.46 0.32 0.08", "P#4": "0.25 0.21 -0.10", "P#5": "0.54 0.48 -0.46", "In#6": "-0.12 -0.06 0.10", "P#7": "0.04 0.01 -0.07"}, "changes_of_bonds_with_those_moves": {"Si#1–P#5": 0.11}, "direction_of_Si#1's_move": "16° from a ⟨111⟩ direction", "isotopes_in_r²SCAN": [{"change": "³⁰Si in place of ²⁸Si at Si#1", "wavenumber_cm⁻¹": 207, "shift_cm⁻¹": -2.1}]}, {"r²SCAN_wavenumber_cm⁻¹": 206, "degeneracy": 1, "lies": "in the gap between the host's phonon bands, from 179 to 295 cm⁻¹", "shares_of_its_kinetic_energy": {"Si#1": 0.27, "P#4": 0.26, "P#3": 0.09, "P#5": 0.04, "P#2": 0.03}, "moves_for_a_longest_of_1": {"Si#1": "0.62 -0.49 0.62", "P#2": "0.08 -0.32 0.01", "P#3": "0.40 -0.04 0.37", "P#4": "0.60 -0.36 0.61", "P#5": "0.08 -0.23 0.30", "P#7": "0.09 0.09 -0.08"}, "direction_of_Si#1's_move": "6° from a ⟨111⟩ direction", "isotopes_in_r²SCAN": [{"change": "³⁰Si in place of ²⁸Si at Si#1", "wavenumber_cm⁻¹": 204, "shift_cm⁻¹": -2.0}]}], "light_atoms_in_r²SCAN": [{"atom": "Si#1", "neighbours_Å": {"P#2": 2.25, "P#3": 2.321, "P#4": 2.337, "P#5": 2.339}, "principal_axes": [{"axis": "-0.31 0.67 0.68", "force_constant_eV/Å²": 13.7, "own_wavenumber_cm⁻¹": 365, "quartiles_cm⁻¹": [170, 440, 440]}, {"axis": "0.91 0.01 0.40", "force_constant_eV/Å²": 10.9, "own_wavenumber_cm⁻¹": 326, "quartiles_cm⁻¹": [210, 400, 400]}, {"axis": "-0.26 -0.74 0.61", "force_constant_eV/Å²": 10.7, "own_wavenumber_cm⁻¹": 323, "quartiles_cm⁻¹": [210, 390, 390]}]}], "bonds_by_method_with_64_sites_and_one_k_point_Å": {"mean from Si#1 to P#2, P#3, P#4 and P#5": {"r²SCAN": 2.311, "HSE06": 2.311, "PBEsol": 2.32, "RPBE": 2.311}}, "host_crystal": {"primitive_cell_Å": ["2.9534 -2.9534 0.0000", "-2.9534 0.0000 -2.9533", "2.9534 2.9534 0.0000"], "supercell_matrices": {"64 sites": [[-2, -4, -2], [-2, 0, 2], [-2, 0, -2]]}}, "run_times": ["r²SCAN relaxation, force constants and local modes, in VASP, in the small cell, on a 2×2×2 k-mesh (63 atoms): 22,920 s on 32 vCPUs (Intel Xeon).", "r²SCAN relaxation and displacements, in VASP, in the small cell (63 atoms): 2,042 s on 16 vCPUs (Intel Xeon).", "HSE06 relaxation and displacements, in VASP, in the small cell (63 atoms): 5,780 s on 32 vCPUs (Intel Xeon).", "PBEsol relaxation and displacements, in VASP, in the small cell (63 atoms): 1,129 s on 16 vCPUs (AMD EPYC).", "RPBE relaxation and displacements, in VASP, in the small cell (63 atoms): 1,433 s on 16 vCPUs (Intel Xeon).", "r²SCAN single point at another spin, in VASP, in the small cell (63 atoms): 263 s on 16 vCPUs (AMD EPYC)."]}